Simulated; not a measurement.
{"property": "how strain changes a point defect's energies", "host": "SiGe ordered as zinc blende", "formula": "SiGe", "defect": "P on a site of Ge paired with Sb on a site of Si", "symbol": "P_Ge–Sb_Si", "method": "Plane-wave PAW DFT, in a supercell of 256 sites with one k-point away from Γ, Gaussian smearing of 0.01 eV and no symmetry, at 0 K and without vibrations, dispersion or spin–orbit coupling. Each charge starts from its own lowest site, structure and spin, which a search of many sites, rebonded shapes and random moves had found in r²SCAN and HSE06, without strain and with an older build. Other low shapes or spins were tried again here, and any that came lower was taken. HSE06 relaxed the atoms to 0.005 eV/Å without strain, and to 0.01 at each strain of the series. DD-r²SCAN and r²SCAN each moved the atoms again, without strain. Each method has its own lattice and elastic constants, and its cutoff's middle is 390 eV in HSE06, 450 eV in DD-r²SCAN and 450 eV in r²SCAN. DD-r²SCAN is a dielectric-dependent global hybrid on r²SCAN, whose 7.7% of exact exchange is the inverse of r²SCAN's optical permittivity. G₀W₀ gives only the slope of the host's gap, on r²SCAN's orbitals and lattice and among 6×6×6 k-points. Each relaxed cell was searched for lower electronic states, with an open shell's net spin held. A strained one starts from the unstrained structure and magnetic order, so another form may come lower under strain. Dipoles come from the stress less the perfect supercell's, averaged over the defect's own symmetry. Charged formation energies have Kumagai and Oba's correction, with r²SCAN's static permittivity and its slope in the strain. Their dipoles take the band edge's own slope, in place of the program's estimated offset.", "known_error": "Against measurements, and as a share of their mean size, HSE06 missed the volumes of 12 dopants in Si, Ge, GaAs and diamond by 20% on average, the pressure shifts of 16 levels in Si, Ge, GaAs and InP by 19%, and the traceless dipoles of 6 defects in Si and diamond by 26%, with every clear sign right. Most of those levels' shifts are largely the band's own. No other host was checked, and so no oxide or nitride.", "definitions": "Strain and stress are positive in tension. The conventional cell's a lies along x and its b in the plane of x and y, and tensors are listed as xx, yy, zz, yz, xz and xy. The elastic dipole is minus the formation energy's slope in the strain, with the atoms' chemical potentials fixed. The relaxation volume is that energy's slope in the pressure, where 1 Å³ is 6.24 meV/GPa. It's the crystal's change of volume at a fixed number of sites. An atom's listed neighbours are only its nearest, and may leave out bonds that are over about a tenth longer. A charged defect's values depend on where its electrons go, and have the Fermi level tied to the valence band's top unless they name the conduction band. Where a strain splits either edge, dipoles and slopes take its mean, while the series takes the highest valence state and the lowest conduction one. Under biaxial strain the crystal is a film on the named plane with a free face, and under uniaxial stress a bar along the named direction with free sides, both by linear elasticity. Slopes are for the printed orientation under each equivalent plane or direction. The series takes at each sign the one that lowers the energy most, as if the defect could turn. Each charge is oriented and turned by itself, so the difference of two charges' printed slopes needn't be a level's.", "notes": ["By the search it can also take the charge +2, at which it wasn't strained."], "host_crystal": {"space_group": "F-43m", "a_b_c_Å": {"HSE06": [5.551, 5.551, 5.551], "DD-r²SCAN": [5.539, 5.539, 5.539], "r²SCAN": [5.547, 5.547, 5.547]}, "volume_per_atom_Å3": {"HSE06": 21.38, "DD-r²SCAN": 21.24, "r²SCAN": 21.33}, "bulk_modulus_GPa": {"HSE06": 85, "DD-r²SCAN": 87, "r²SCAN": 84}, "elastic_constants_in_HSE06_GPa": {"C11": 150, "C12": 53, "C44": 76}, "band_gap_eV": {"HSE06": 1.1, "DD-r²SCAN": 1.08, "r²SCAN": 0.77}, "gap_under_pressure_meV_per_GPa": {"HSE06": -17.6, "DD-r²SCAN": -16.5, "r²SCAN": -17.5, "G₀W₀": -11.4}, "dipole_to_add_per_unit_charge_for_the_conduction_band_in_HSE06_eV": [-1.5, -1.5, -1.5, 0.0, 0.0, 0.0]}, "states": [{"charge": 1, "net_spin_μB": 1, "structure_in_HSE06": {"point_group_within_0.04_Å": "3m", "in_words": "One P has 3 Si at 2.29 Å, and lies 0.38 Å from a site of Ge, which in the perfect crystal has 4 neighbours at a mean 2.40 Å. One Sb has 3 Ge at 2.61 Å and 1 P at 2.78 Å, and lies on a site of Si, which in the perfect crystal has 4 neighbours at a mean 2.40 Å. The largest moments, in μB, are 0.24 on P and 0.22 on Sb.", "nearest_atoms_Å": ["P 0.80 -0.80 -0.80", "Sb -0.80 0.80 0.80", "Si -0.73 -2.01 -2.01", "Si 2.01 0.73 -2.01", "Si 2.01 -2.01 0.73", "Ge -2.33 2.33 -0.67", "Ge -2.33 -0.67 2.33", "Ge 0.67 2.33 2.33"]}, "Bader_charges_and_volumes_in_HSE06": "P -1.48 e and 27.3 Å³; Sb +0.06 e and 30.2 Å³; the perfect host's Ge -0.29 e and 23.2 Å³; the perfect host's Si +0.29 e and 19.6 Å³", "elastic_dipole_eV": {"HSE06": [5.2, 5.2, 5.2, 2.8, -2.8, -2.8], "DD-r²SCAN": [5.6, 5.6, 5.6, 2.9, -2.9, -2.9], "r²SCAN": [5.6, 5.6, 5.6, 2.8, -2.8, -2.8]}, "relaxation_volume_Å3": {"HSE06": 9.8, "DD-r²SCAN": 10.3, "r²SCAN": 10.5}, "relaxation_volume_with_the_Fermi_level_at_the_conduction_band_Å3": {"HSE06": 7.0, "DD-r²SCAN": 7.7, "r²SCAN": 7.7}, "slopes_of_the_formation_energy": {"meV_per_%_of_biaxial_strain": {"(0 0 1), (0 1 0), (1 0 0)": {"HSE06": -67, "DD-r²SCAN": -72, "r²SCAN": -72}}, "meV_per_%_of_strain_under_uniaxial_stress": {"[1 1 0], [0 1 -1], [1 0 1]": {"HSE06": -3, "DD-r²SCAN": -5, "r²SCAN": -6}, "[1 -1 0], [1 0 -1], [0 1 1]": {"HSE06": -62, "DD-r²SCAN": -65, "r²SCAN": -64}}}}, {"charge": 0, "net_spin_μB": 0, "structure_in_HSE06": {"point_group_within_0.04_Å": "3m", "in_words": "One P lies between the sites, with 3 Si at 2.27 Å. One Sb has 3 Ge at 2.62 Å, and lies 0.24 Å from a site of Si, which in the perfect crystal has 4 neighbours at a mean 2.40 Å. A site of Ge, which in the perfect crystal has 4 neighbours at a mean 2.40 Å, is empty, with 1 Sb at 2.16 Å and 3 Si at 2.42 Å from its middle.", "nearest_atoms_Å": ["P 0.85 -0.85 -0.85", "Sb -1.05 1.05 1.05", "Si -1.13 -1.63 -1.63", "Si 1.63 1.13 -1.63", "Si 1.63 -1.63 1.13", "Ge -2.67 2.67 -0.22", "Ge -2.67 -0.22 2.67", "Ge 0.22 2.67 2.67"]}, "Bader_charges_and_volumes_in_HSE06": "P -1.55 e and 26.0 Å³; Sb +0.02 e and 31.4 Å³", "elastic_dipole_eV": {"HSE06": [4.5, 4.5, 4.5, 3.4, -3.4, -3.4], "DD-r²SCAN": [5.2, 5.2, 5.2, 3.7, -3.7, -3.7], "r²SCAN": [5.1, 5.1, 5.1, 3.6, -3.6, -3.6]}, "relaxation_volume_Å3": {"HSE06": 8.5, "DD-r²SCAN": 9.5, "r²SCAN": 9.7}, "slopes_of_the_formation_energy": {"meV_per_%_of_biaxial_strain": {"(0 0 1), (0 1 0), (1 0 0)": {"HSE06": -59, "DD-r²SCAN": -67, "r²SCAN": -66}}, "meV_per_%_of_strain_under_uniaxial_stress": {"[1 1 0], [0 1 -1], [1 0 1]": {"HSE06": 7, "DD-r²SCAN": 6, "r²SCAN": 5}, "[1 -1 0], [1 0 -1], [0 1 1]": {"HSE06": -64, "DD-r²SCAN": -70, "r²SCAN": -69}}}}], "levels": [{"transition": "(+1/0)", "above_the_valence_band_eV": {"HSE06": 0.59, "DD-r²SCAN": 0.6, "r²SCAN": 0.43}, "growth_of_its_distance_from_the_valence_band_meV_per_GPa": {"HSE06": -8, "DD-r²SCAN": -5, "r²SCAN": -5}, "growth_of_its_distance_from_the_conduction_band_meV_per_GPa": {"HSE06": -10, "DD-r²SCAN": -12, "r²SCAN": -12}}], "agreement_of_the_methods": "Each of the defect's volumes and slopes has 3 methods. Of the 9 that aren't close to zero, they agree on every sign, and their range is a median 10% of the largest size. They agree on the order of the charges' volumes.", "series_in_HSE06": {"hydrostatic_pressure": {"volume_change_%": [-1.5, 0.0, 1.5], "pressure_GPa": [1.32, 0.0, -1.23], "band_gap_eV": [1.074, 1.096, 1.118], "charge_+1": {"change_in_formation_energy_meV": [78, 0, -77], "the_same_at_the_conduction_band_meV": [56, 0, -56], "mean_distance_from_P_to_its_3_nearest_Si_Å": [2.281, 2.292, 2.302], "mean_distance_from_Sb_to_its_3_nearest_Ge_Å": [2.603, 2.614, 2.625]}, "charge_0": {"change_in_formation_energy_meV": [67, 0, -68], "mean_distance_from_P_to_its_3_nearest_Si_Å": [2.256, 2.265, 2.274], "mean_distance_from_Sb_to_its_3_nearest_Ge_Å": [2.608, 2.617, 2.626]}, "(+1/0)_above_the_valence_band_eV": [0.577, 0.588, 0.597]}, "biaxial_strain_on_(0 0 1)_unless_another_is_named": {"strain_%": [-2.0, -1.0, 0.0, 1.0, 2.0], "stress_GPa": [-3.53, -1.71, 0.0, 1.6, 3.09], "volume_change_per_unit_strain": 1.29, "band_gap_eV": [0.855, 0.977, 1.096, 0.923, 0.755], "rise_of_the_valence_top_beyond_its_mean_slope_meV": [99, 47, 0, 88, 174], "what_spin–orbit_coupling_would_add_to_that_rise_meV": [1, 0, 0, -29, -40], "charge_+1": {"change_in_formation_energy_meV": [204, 107, 0, 14, 11], "the_same_at_the_conduction_band_meV": [-38, -12, 0, -160, -330], "mean_distance_from_P_to_its_3_nearest_Si_Å": [2.276, 2.283, 2.292, 2.302, 2.313], "mean_distance_from_Sb_to_its_3_nearest_Ge_Å": [2.596, 2.605, 2.614, 2.623, 2.633]}, "charge_0": {"change_in_formation_energy_meV": [90, 52, 0, -65, -142], "mean_distance_from_P_to_its_3_nearest_Si_Å": [2.251, 2.258, 2.265, 2.273, 2.28], "mean_distance_from_Sb_to_its_3_nearest_Ge_Å": [2.602, 2.609, 2.617, 2.625, 2.633]}, "(+1/0)_above_the_valence_band_eV": [0.475, 0.533, 0.588, 0.51, 0.435]}, "uniaxial_stress_along_[1 1 0]_unless_another_is_named": {"strain_%": [-1.0, 0.0, 1.0], "stress_GPa": [-1.62, 0.0, 1.55], "volume_change_per_unit_strain": 0.62, "band_gap_eV": [0.991, 1.096, 1.006], "rise_of_the_valence_top_beyond_its_mean_slope_meV": [71, 0, 42], "what_spin–orbit_coupling_would_add_to_that_rise_meV": [-24, 0, -8], "charge_+1": {"direction": ["[1 1 0]", null, "[1 -1 0]"], "change_in_formation_energy_meV": [72, 0, -28], "the_same_at_the_conduction_band_meV": [-33, 0, -119], "mean_distance_from_P_to_its_3_nearest_Si_Å": [2.286, 2.292, 2.295], "mean_distance_from_Sb_to_its_3_nearest_Ge_Å": [2.607, 2.614, 2.616]}, "charge_0": {"direction": ["[1 1 0]", null, "[1 -1 0]"], "change_in_formation_energy_meV": [-10, 0, -68], "mean_distance_from_P_to_its_3_nearest_Si_Å": [2.259, 2.265, 2.265], "mean_distance_from_Sb_to_its_3_nearest_Ge_Å": [2.612, 2.617, 2.619]}, "(+1/0)_above_the_valence_band_eV": [0.505, 0.588, 0.548]}}, "run_times": ["r²SCAN relaxation and search for lower states of the perfect supercell, in the DFT code (256 atoms): 131 s on 32 vCPUs (AMD EPYC).", "r²SCAN relaxation, in the DFT code, 2 runs (256 atoms): 263 to 371 s each on 16 vCPUs (AMD EPYC).", "HSE06 relaxation and search for lower states of the perfect supercell, in the DFT code (256 atoms): 55 s on one H200.", "HSE06 relaxation and search for lower states, in the DFT code, 2 runs (256 atoms): 76 to 82 s each on one H100.", "HSE06 relaxations and searches for lower states under strain of the perfect supercell, in the DFT code, 4 runs (256 atoms): 92 to 180 s each on one H200.", "HSE06 relaxations and searches for lower states under strain, in the DFT code, 2 runs (256 atoms): 443 to 446 s each on one H100.", "DD-r²SCAN relaxation and search for lower states of the perfect supercell, in the DFT code (256 atoms): 74 s on one H200.", "DD-r²SCAN relaxation and search for lower states, in the DFT code, 2 runs (256 atoms): 95 to 98 s each on one H100.", "r²SCAN relaxation and search for lower states, in the DFT code, 2 runs (256 atoms): 285 to 423 s each on 32 vCPUs (AMD EPYC, Intel Xeon)."]}